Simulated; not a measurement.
{"material": "amorphous Sb₂₄S₇₆", "family": "chalcogenide glasses", "design": {"Ge": 0, "As": 0, "Sb": 24, "Si": 0, "Ga": 0, "chalcogens": {"S": 100}}, "nominal_atomic_percent": {"Sb": 24, "S": 76.0}, "method": "One small cell of this glass. Two learned potentials were used, both NEPs fitted to r²SCAN-D3. The second is the first, fitted further with 1,739 structures of Sb with S, Se or Te. The second quenched this cell from the melt, at the density of its own larger glasses. The first's quench, which is also among the runs, only gave the glass's own record its density. r²SCAN-D3 in the DFT code relaxed the atoms without spin, with the volume held, and HSE06 was run on the result. A gap lies between a cell's highest filled and lowest empty levels at Γ. The gap without tail states leaves about four orbitals per hundred atoms out of each band. The formation energy is from the elements' crystals, with no correction. The quench is many orders of magnitude faster than any real melt's, and the glass has no hydrogen or pores, so a deposited film may be denser or lighter. This composition may crystallise or unmix when it is really melted. The potentials' structures are approximate, which can leave the gaps a little too narrow, and the second's haven't been compared with measurements. No glass with Sb and without Ge was compared with measurements.", "check_against_measurements": "None of these values has been checked against measurements.", "atoms_in_the_cell": {"S": 59, "Sb": 18}, "shows_crystalline_order": false, "formation_energy_ev_per_atom": -0.088, "r2scan_gap_ev": null, "r2scan_gap_without_tail_states_ev": 2.014, "hse06_gap_ev": null, "hse06_gap_without_tail_states_ev": 2.581, "relaxation": {"converged": true, "largest_force_left_ev_per_angstrom": 0.042}, "structure_from_the_learned_potential": {"cubic_cell_side_angstrom": 12.917, "positions_angstrom": {"S": [[9.226, 8.027, 2.535], [11.207, 11.973, 3.041], [10.824, 7.242, 3.596], [2.253, 0.86, 10.554], [1.427, 5.669, 5.272], [5.4, 0.052, 10.262], [0.925, 9.722, 5.605], [1.05, 0.321, 12.07], [10.334, 12.098, 8.55], [9.459, 8.648, 10.69], [0.655, 2.499, 5.905], [8.058, 9.162, 3.732], [10.553, 4.686, 1.182], [4.157, 2.326, 4.942], [10.129, 4.472, 10.728], [1.047, 2.002, 0.528], [5.538, 9.88, 1.324], [3.121, 4.811, 2.103], [6.275, 9.575, 10.376], [2.797, 8.109, 9.894], [2.715, 12.304, 6.693], [0.867, 4.511, 11.284], [7.679, 1.808, 3.72], [7.525, 8.295, 11.356], [4.766, 2.787, 8.483], [2.468, 7.069, 8.178], [8.336, 11.783, 8.228], [2.374, 7.779, 0.236], [12.917, 9.78, 9.239], [10.467, 9.057, 12.438], [9.847, 0.91, 11.741], [8.547, 2.218, 8.53], [10.179, 5.501, 4.433], [7.052, 5.428, 9.529], [7.344, 8.42, 6.871], [2.755, 10.29, 6.377], [1.995, 9.981, 9.593], [12.466, 4.873, 8.159], [4.295, 5.193, 11.527], [3.77, 8.027, 3.703], [0.562, 1.24, 2.291], [6.951, 7.877, 4.946], [4.222, 3.216, 12.047], [9.234, 7.777, 7.304], [1.947, 10.759, 2.213], [9.799, 10.859, 0.131], [10.569, 9.14, 6.584], [11.406, 0.968, 2.348], [4.427, 0.287, 1.24], [10.095, 12.075, 4.742], [7.733, 2.589, 0.417], [7.065, 5.234, 2.587], [5.437, 11.75, 4.517], [10.372, 3.959, 3.076], [11.601, 2.012, 6.337], [1.153, 1.666, 9.026], [0.587, 3.996, 4.452], [6.931, 4.326, 5.99], [11.017, 12.136, 11.962]], "Sb": [[6.361, 12.009, 2.242], [12.827, 8.143, 7.327], [10.731, 1.61, 9.498], [6.423, 1.876, 5.859], [4.385, 6.475, 0.798], [1.755, 4.153, 9.02], [3.303, 0.067, 4.329], [11.892, 12.442, 6.391], [8.191, 5.005, 0.39], [6.088, 2.973, 2.24], [1.628, 8.328, 2.538], [7.465, 11.755, 10.583], [3.771, 5.645, 4.329], [3.573, 11.0, 0.373], [12.066, 5.95, 10.36], [9.095, 4.629, 8.421], [5.387, 5.062, 7.769], [6.117, 2.415, 10.541]]}}, "structure_relaxed_by_dft": {"cubic_cell_side_angstrom": 12.917, "positions_angstrom": {"S": [[9.767, 7.891, 2.532], [10.199, 12.025, 3.595], [11.159, 7.055, 3.834], [2.248, 0.823, 11.297], [1.28, 5.512, 4.943], [5.199, 0.478, 9.718], [1.057, 9.652, 5.396], [0.618, 0.354, 12.41], [9.957, 11.525, 8.965], [8.21, 8.758, 10.42], [0.659, 2.562, 6.49], [8.405, 9.066, 3.497], [10.618, 5.259, 0.789], [4.388, 2.479, 4.706], [10.42, 3.82, 10.482], [0.455, 1.809, 1.089], [5.657, 9.874, 1.142], [3.207, 5.013, 2.018], [5.187, 10.173, 10.163], [2.669, 7.789, 9.929], [2.443, 12.569, 6.08], [0.923, 4.583, 12.061], [7.692, 1.776, 3.313], [6.206, 8.385, 10.579], [4.841, 3.353, 8.117], [2.876, 7.515, 7.873], [7.965, 11.68, 8.445], [2.603, 8.11, 0.296], [12.806, 9.13, 9.155], [9.146, 8.775, 12.262], [9.839, 0.638, 11.961], [8.779, 1.891, 8.413], [10.47, 5.155, 4.049], [7.718, 5.4, 9.163], [7.572, 8.83, 6.535], [2.732, 10.565, 6.218], [1.753, 9.605, 9.945], [0.085, 5.272, 8.648], [4.986, 5.48, 11.779], [3.873, 8.008, 3.948], [0.031, 0.811, 2.77], [7.324, 7.814, 4.775], [4.239, 3.535, 11.803], [9.444, 8.354, 7.284], [2.148, 10.845, 2.394], [9.195, 10.611, 0.248], [10.865, 9.307, 6.162], [10.816, 0.906, 2.855], [5.167, 0.469, 0.903], [9.364, 12.439, 5.444], [7.711, 2.813, 0.037], [7.062, 5.42, 2.242], [5.399, 11.9, 4.358], [11.223, 4.146, 2.377], [11.579, 2.207, 6.854], [1.684, 1.882, 9.618], [0.85, 3.477, 4.676], [7.537, 4.134, 5.766], [10.764, 11.786, 12.458]], "Sb": [[6.614, 11.953, 2.181], [0.458, 7.54, 7.276], [10.836, 1.236, 9.685], [6.599, 1.776, 5.528], [4.696, 6.75, 1.103], [2.325, 4.289, 10.062], [3.421, 0.309, 3.84], [11.271, 11.706, 6.821], [8.145, 5.216, 0.096], [6.006, 2.864, 1.846], [1.651, 8.558, 3.024], [6.853, 11.912, 10.719], [3.71, 5.575, 4.351], [3.443, 10.446, 0.281], [12.049, 5.706, 10.867], [9.694, 4.159, 8.004], [6.109, 5.347, 7.365], [6.183, 2.718, 10.095]]}}, "notes_on_the_results": {"why_null": "Values of r2scan_gap_ev and hse06_gap_ev that aren't known to be sound are left out."}, "run_times": ["the first learned potential's quench at 0.5 K/ps in LAMMPS, 4 melts to a run, 4 runs (400 atoms): 8,024 to 8,040 s each on 4 vCPUs (AMD EPYC).", "the second learned potential's quench at 0.5 K/ps in LAMMPS, 16 melts to a run: 7,956 s on 16 vCPUs (AMD EPYC).", "the second learned potential's quench of small cells in LAMMPS, 6 cells to a run: 121 s on 8 vCPUs (AMD EPYC).", "r²SCAN-D3 relaxation of the atoms in the DFT code, 6 cells to a run: 632 s on 16 vCPUs (Intel Xeon).", "HSE06 single point, 6 cells to a run: 184 s on 16 vCPUs (Intel Xeon).", "r²SCAN-D3 single point, 6 cells to a run: 61 s on 16 vCPUs (Intel Xeon)."]}